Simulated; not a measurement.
{"series": "Adsorption of the methylsilanes on a free monolayer of MoS₂", "what_changes": "the number of methyl groups", "about": "These values are gathered from the members' own records, and the series may have further members that aren't given here. A pair of members is compared in the methods that have both. The methods disagree on it if two put it in opposite orders, each by more than any stated margin, and it's otherwise too close to tell if one is within that margin. Signs are counted likewise. A percentage is null where the mean size is within the margin. Agreement between methods doesn't show that they're right.", "quantities": [{"quantity": "adsorption energy, in eV", "methods_and_checks": ["Plane-wave PAW DFT, with one adsorbate in a periodic slab's cell. A learned potential proposed the poses, r²SCAN+rVV10 relaxed the best, and the other functionals took its lowest structure, which they relaxed again on metals and left as it was elsewhere, so another form may be lower in them. Each value is for the lowest structure found in which the adsorbate stays whole, counted from the clean slab and the free adsorbate, and is negative for binding. A member that reacted in every start, or in effect in its lowest structure, is missing. Reactions weren't searched for and no barrier was calculated, so a member with no remark on a lower product may be only metastable too. Members can also differ in their cell, as each one's coverage shows, and unlike surfaces in their slab's thickness and in how fully they're ended."], "members": [{"member": "SiH4", "note": "0.7 per nm²; no bond to the surface; its class is unchecked against measurements", "r²SCAN+rVV10": -0.18, "rev-vdW-DF2": -0.19, "RPBE-D3": -0.22, "HSE06-D3": -0.31, "ωB97M-V": -0.23}, {"member": "SiHMe3", "note": "0.7 per nm²; no bond to the surface; its class is unchecked against measurements", "r²SCAN+rVV10": -0.32, "rev-vdW-DF2": -0.33, "RPBE-D3": -0.41, "HSE06-D3": -0.51, "ωB97M-V": -0.4}, {"member": "SiMe4", "note": "0.7 per nm²; no bond to the surface; its class is unchecked against measurements", "r²SCAN+rVV10": -0.34, "rev-vdW-DF2": -0.34, "RPBE-D3": -0.42, "HSE06-D3": -0.53, "ωB97M-V": -0.43}], "agreement": {"margin": 0.05, "all methods": {"on_each_member's_sign": {"agree": 3, "disagree": 0}, "on_each_pair's_order": {"agree": 2, "disagree": 0, "too_close_to_tell": 1}}, "rev-vdW-DF2 against r²SCAN+rVV10": {"on_each_member's_sign": {"agree": 3, "disagree": 0}, "on_each_pair's_order": {"agree": 2, "disagree": 0, "too_close_to_tell": 1}, "mean_difference": -0.00667, "mean_absolute_difference_as_percent_of_the_mean_size": 2.4, "mean_absolute_difference_in_changes_between_members_as_percent_of_their_mean_size": 6.3}, "RPBE-D3 against r²SCAN+rVV10": {"on_each_member's_sign": {"agree": 3, "disagree": 0}, "on_each_pair's_order": {"agree": 2, "disagree": 0, "too_close_to_tell": 1}, "mean_difference": -0.07, "mean_absolute_difference_as_percent_of_the_mean_size": 25.0, "mean_absolute_difference_in_changes_between_members_as_percent_of_their_mean_size": 31.2}, "HSE06-D3 against r²SCAN+rVV10": {"on_each_member's_sign": {"agree": 3, "disagree": 0}, "on_each_pair's_order": {"agree": 2, "disagree": 0, "too_close_to_tell": 1}, "mean_difference": -0.17, "mean_absolute_difference_as_percent_of_the_mean_size": 60.7, "mean_absolute_difference_in_changes_between_members_as_percent_of_their_mean_size": 37.5}, "ωB97M-V against r²SCAN+rVV10": {"on_each_member's_sign": {"agree": 3, "disagree": 0}, "on_each_pair's_order": {"agree": 2, "disagree": 0, "too_close_to_tell": 1}, "mean_difference": -0.0733, "mean_absolute_difference_as_percent_of_the_mean_size": 26.2, "mean_absolute_difference_in_changes_between_members_as_percent_of_their_mean_size": 25.0}}}]}